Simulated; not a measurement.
{"material": "C2/m CuAl(001) on R-3m Ba₃V₂O₈(01-12)", "family": "metals on semiconductors and insulators", "design": {"substrate": "Ba3V2O8", "film": "CuAl", "fit": 1}, "method": "One abrupt interface between two stoichiometric slabs in vacuum, at 0 K, with the film strained to the substrate. Indices are on the axes of each space group's standard setting. Each crystal was relaxed beforehand in r²SCAN+rVV10 in VASP. The learned potential PET-MAD ranked its faces and endings, and with D3 chose the arrangement, and but for magnetic metals and some other magnets set the film's thinning and inner displacements and each slab's far face, which DFT holds as they are. r²SCAN+rVV10 in our DFT code (PAW, 480 eV, dipole correction) relaxed up to 6 Å on each side of the interface, and the same atoms of each slab alone, for up to three pairs of endings. The values are those of the pair with the highest work of separation less the cost of its two cuts, which is the potential's less what the bare slabs gain in DFT. Band edges are those of the unstrained bulk crystals in HSE06, plus any spin–orbit shift from r²SCAN in VASP, lined up by the atoms' potentials in each slab's middle, and followed to the interface along any field there.", "check_against_measurements": {"summary": "The barriers were compared with published measurements on 249 pairs, whatever face was measured and with a pair's two barriers related by its measured gap, and were 0.45 eV off for electrons and 0.53 for holes (root mean square), with the largest misses on wide gaps. Their differences between two substrates under one metal beat predicting none, though for electrons only narrowly without the gaps of over 5 eV, but those between two metals on one substrate didn't: they were 0.44 eV off against 0.38, though 70% of those measured at 0.2 eV or more had the right sign. The works were compared with those of 62 pairs, mostly from liquid drops on ceramics or glass and then raised by 28% (the median by which the solid metals' calculated surface energies exceed their liquids' measured surface tensions), and were 0.76 J/m² too high on average, most of all on nitrides, SiC and diamond, and their differences were worse than predicting none (1.04 against 0.54 J/m²). The dipole is unchecked. Where two metals' barriers were calculated to differ by 0.65 eV or more, the measured difference was typically a third of that, so a ranking of metals is the calculation's, and may not hold in real contacts. The 25 electron barriers that were calculated at 0.6 eV or less, with 1.5 eV or more for holes, were 0.5 eV too low on average. About a fifth of the library was added after this comparison: most of its magnets, ordered alloys and semimetals, every crystal of over 24 atoms, and those with Pr, Nd or a noble gas. Eleven electron barriers with those metals, seven of them Cr's, were then 0.77 eV off, or 0.43 without Cr on BN, which was 2.2 eV too low. Three more were stopped unfinished.", "properties": {"electron barrier": {"bar": "missed, with an error in a change of substrate of 0.63 eV, against a bar of 0.40 and 1.31 for predicting no change", "least_change_taken_as_resolved": "0.65 eV"}, "hole barrier": {"bar": "missed, with an error in a change of substrate of 0.80 eV, against a bar of 0.40 and 1.71 for predicting no change", "least_change_taken_as_resolved": "0.8 eV"}}, "failed": {"a barrier's change between two metals on one substrate": "an error of 0.44 eV, against a bar of 0.40 and 0.38 for predicting no change", "work of separation": "an error in a change of 1.04 J/m², against a bar of 0.45 and 0.54 for predicting no change"}}, "known_limit": "Against measurements of liquid metals on crystals with a gap, this method's works of separation did worse than predicting no change. They are those of ideal, clean faces, and can be many times the measured ones, above all on diamond, SiC and nitrides. Our DFT code often warns that a k-mesh, which is shifted off Γ, lacks the crystal's symmetry. For 107 bulk crystals with that warning, the HSE06 gaps were within 0.1 eV of VASP's. Its effect on the slabs is untested.", "warnings": ["Nothing tests how far the two crystals would react in time, or whether this interface could be grown. Other faces, endings or oxygen contents can give very different values."], "substrate": {"formula": "Ba3V2O8", "space_group": "R-3m", "lattice_lengths_A": [5.751, 5.751, 21.286], "face": "(01-12)", "cells_in_the_ending": 1, "outer_planes_before_relaxing": "BaO, O at 0.5 Å, V at 1.2 Å, BaO₄ at 2.1 Å", "on_the_relaxed_bare_face": "each element's outermost atom lies at a depth of 0.0 Å for O, 0.5 Å for Ba and 1.3 Å for V", "hse06_gap_eV": 5.34, "r2scan_rvv10_gap_without_spin_orbit_coupling_eV": 4.16, "spin_orbit_coupling_included": true, "bare_ionisation_energy_eV": 6.83, "bare_electron_affinity_eV": 1.49}, "film": {"formula": "CuAl", "space_group": "C2/m", "lattice_lengths_A": [11.932, 4.062, 6.834], "face": "(001)", "cells_in_the_ending": 1, "outer_planes_before_relaxing": "CuAl₂, Cu₂ at 1.3 Å, Al₂ at 2.7 Å", "on_the_relaxed_bare_face": "each element's outermost atom lies at a depth of 0.0 Å for Al and 0.0 Å for Cu", "note": "The lattice lengths are the unstrained crystal's, and the bare levels the strained film's.", "bare_work_function_eV": 3.89}, "fit": "4 cells of CuAl(001) on 2 of Ba₃V₂O₈(01-12), with [010] along [01-1-1], in 90.1 Å² and 224 atoms; the film is strained by −3.6% and −3.6% in the plane and +3.3% along its normal", "values": {"electron_barrier_eV": 0.82, "hole_barrier_eV": 4.52, "work_of_separation_J_per_m2": 1.04, "shortest_distance_across_A": 1.82, "interface_dipole_eV": 1.58}, "standard_errors": {}, "definitions": {"electron_barrier_eV": "The substrate's conduction edge less the Fermi level.", "hole_barrier_eV": "The Fermi level less the substrate's valence edge.", "work_of_separation_J_per_m2": "The energy to part the interface into two relaxed slabs, with the film still strained.", "shortest_distance_across_A": "The shortest distance between an atom of the substrate and one of the film.", "interface_dipole_eV": "How far joining raises the film's levels against the substrate's, from where a common vacuum level puts them."}, "search": ["the learned potential PET-MAD, with D3's dispersion, relaxed 40 placings of 3 pairs of endings, and has a work of separation of 1.19 J/m² for this one", "Ba₃V₂O₈ ends, before relaxing and in one cell of its face, in BaO, O at 0.5 Å, V at 1.2 Å, BaO₄ at 2.1 Å", "CuAl ends, before relaxing and in one cell of its face, in CuAl₂, Cu₂ at 1.3 Å, Al₂ at 2.7 Å"], "other_endings": ["in the same DFT with CuAl ending in Cu₂, Al₂ at 1.4 Å, Al at 1.7 Å, Cu₂ at 3.0 Å, which ranks 0.10 J/m² behind: electron barrier 0.99 eV, hole barrier 4.35 eV, dipole +2.03 eV and work of separation 0.93 J/m², with a bare work function of 4.52 eV for CuAl and Cu–O nearest across (its joined cell's furthest atom, of O, moved 0.59 Å)", "in the same DFT with CuAl ending in Cu₂, CuAl₂ at 1.3 Å, Cu₂ at 2.7 Å, which ranks 0.28 J/m² behind: electron barrier 1.26 eV, hole barrier 4.08 eV, dipole +2.07 eV and work of separation 0.83 J/m², with a bare work function of 4.82 eV for CuAl and Cu–O nearest across (its joined cell's furthest atom, of O, moved 0.65 Å)"], "bonding": "shortest distance across 1.82 Å (Al–O, the film's atom first); contacts within 1.17 times their covalent radii and 0.7 Å of both atoms' shortest: Al–O 3.3 per nm² at 1.82–1.84 Å, Cu–Ba 3.3 per nm² at 3.07–3.59 Å, Al–Ba 3.3 per nm² at 3.35–3.65 Å", "structure": {"cell_A": [[0.0, 7.834, 0.0], [-11.502, 0.0, 0.0], [0.0, 0.0, 50.4]], "symbols": "O Ba O V O O Ba O O V O Ba O O Ba O V O O Ba O O V O Ba O O Ba O V O O Ba O O V O Ba O O Ba O V O O Ba O O V O Ba O O Ba O V O O Ba O O V O Ba O O Ba O V O O Ba O O V O Ba O O Ba O V O O Ba O O V O Ba O O Ba O V O O Ba O O V O Ba O Cu Cu Al Al Al Cu Cu Al Cu Al Cu Cu Al Al Al Cu Cu Al Cu Al Cu Cu Al Al Al Cu Cu Al Cu Al Cu Cu Al Al Al Cu Cu Al Cu Al Cu Cu Al Al Al Cu Cu Al Cu Al Cu Cu Al Al Al Cu Cu Al Cu Al Cu Cu Al Al Al Cu Cu Al Cu Al Cu Cu Al Al Al Cu Cu Al Cu Al Cu Cu Al Al Al Cu Cu Al Cu Al Cu Cu Al Al Al Cu Cu Al Cu Al Cu Cu Al Al Al Cu Cu Al Cu Al Cu Cu Al Al Al Cu Cu Al Cu Al", "substrate_atoms": 104, "positions_from_the_learned_potential_A": [[-5.76, 6.18, 7.29], [-2.88, 5.49, 7.85], [-5.78, 1.03, 8.09], [-5.76, 7.28, 8.58], [-4.29, 3.85, 9.39], [-1.46, 3.85, 9.39], [-2.87, 1.53, 9.62], [-1.45, 7.01, 9.55], [-4.3, 7.02, 9.52], [-5.75, 3.64, 10.26], [-11.5, 2.11, 11.02], [-2.87, 5.39, 11.37], [-5.75, 4.82, 11.51], [-2.88, 0.28, 11.94], [-5.75, 7.56, 12.1], [-2.87, 3.01, 12.44], [-2.88, 1.48, 13.16], [-1.48, 5.93, 13.86], [-4.27, 5.93, 13.86], [-5.75, 3.61, 14.0], [-4.27, 1.3, 14.14], [-1.48, 1.3, 14.14], [-2.88, 5.74, 14.84], [-2.88, 4.2, 15.56], [-0.0, 7.49, 15.85], [-2.88, 6.95, 16.05], [-5.75, 2.38, 16.46], [-2.88, 1.84, 16.66], [-5.75, 5.14, 16.95], [-5.75, 3.59, 17.68], [-4.35, 0.2, 18.37], [-1.4, 0.2, 18.37], [-2.88, 5.72, 18.51], [-1.4, 3.41, 18.65], [-4.35, 3.41, 18.65], [-5.75, 0.02, 19.35], [-0.03, 6.33, 20.1], [-2.88, 1.74, 20.35], [-5.71, 1.22, 20.59], [-2.9, 4.53, 21.02], [-5.74, 3.94, 21.11], [-2.91, 7.29, 21.73], [-2.9, 5.67, 22.3], [-1.55, 2.28, 23.08], [-4.29, 2.24, 23.37], [-5.76, 7.71, 22.9], [-4.35, 5.42, 23.18], [-1.42, 5.46, 23.15], [-2.82, 2.22, 24.19], [-2.62, 0.78, 25.15], [-11.35, 3.93, 24.6], [-2.66, 3.61, 25.27], [-0.01, 6.18, 7.29], [-8.63, 5.49, 7.85], [-0.03, 1.03, 8.09], [-0.01, 7.28, 8.58], [-10.04, 3.85, 9.39], [-7.21, 3.85, 9.39], [-8.62, 1.53, 9.62], [-7.2, 7.01, 9.55], [-10.05, 7.02, 9.52], [-11.5, 3.64, 10.26], [-5.75, 2.11, 11.02], [-8.62, 5.39, 11.37], [-0.0, 4.82, 11.51], [-8.63, 0.28, 11.94], [-11.5, 7.56, 12.1], [-8.62, 3.01, 12.44], [-8.63, 1.48, 13.16], [-7.23, 5.93, 13.86], [-10.03, 5.93, 13.86], [0.0, 3.61, 14.0], [-10.03, 1.3, 14.14], [-7.23, 1.3, 14.14], [-8.63, 5.74, 14.84], [-8.63, 4.2, 15.56], [-5.75, 7.49, 15.85], [-8.63, 6.95, 16.05], [0.0, 2.38, 16.46], [-8.63, 1.84, 16.66], [-11.5, 5.14, 16.95], [0.0, 3.59, 17.68], [-10.1, 0.2, 18.37], [-7.15, 0.2, 18.37], [-8.63, 5.72, 18.51], [-7.15, 3.41, 18.65], [-10.1, 3.41, 18.65], [0.0, 0.02, 19.35], [-5.73, 6.33, 20.1], [-8.62, 1.76, 20.3], [-0.03, 1.22, 20.59], [-8.66, 4.45, 20.95], [-0.02, 3.95, 21.07], [-8.61, 7.18, 21.34], [-8.63, 5.68, 22.14], [-7.21, 2.26, 22.9], [-10.03, 2.15, 23.01], [-0.04, 7.73, 22.9], [-10.09, 5.5, 23.03], [-7.18, 5.46, 23.03], [-8.56, 1.8, 23.84], [-8.42, 0.2, 24.18], [-5.99, 3.97, 24.75], [-8.49, 2.8, 25.31], [-7.07, 6.31, 43.11], [-8.68, 4.35, 43.06], [-4.94, 6.31, 41.83], [-6.78, 4.35, 41.73], [-8.83, 6.31, 41.44], [-5.09, 4.35, 40.08], [-6.68, 6.31, 40.08], [-10.17, 4.35, 38.78], [-8.76, 6.31, 38.74], [-7.35, 4.35, 38.75], [-5.12, 4.36, 37.45], [-6.7, 6.3, 37.38], [-8.71, 6.32, 36.1], [-4.89, 6.31, 35.87], [-6.82, 4.34, 35.65], [-8.83, 4.36, 34.37], [-10.41, 6.3, 34.3], [-8.19, 6.31, 32.99], [-6.77, 4.35, 32.98], [-5.35, 6.31, 32.96], [-8.89, 4.35, 31.67], [-10.44, 6.32, 31.61], [-6.75, 4.38, 30.49], [-8.65, 6.31, 30.05], [-4.8, 6.35, 29.85], [-6.81, 6.34, 28.53], [-8.23, 4.35, 28.52], [-5.56, 4.34, 28.09], [-4.64, 2.26, 27.47], [-8.98, 6.33, 27.2], [-1.32, 0.44, 43.11], [-2.93, 6.31, 43.06], [-10.69, 0.43, 41.83], [-1.03, 6.31, 41.73], [-3.08, 0.43, 41.44], [-10.84, 6.31, 40.08], [-0.93, 0.43, 40.08], [-4.42, 6.31, 38.78], [-3.01, 0.43, 38.74], [-1.6, 6.31, 38.75], [-10.87, 6.31, 37.45], [-0.95, 0.43, 37.38], [-2.96, 0.45, 36.1], [-10.64, 0.43, 35.87], [-1.07, 6.3, 35.65], [-3.08, 6.32, 34.37], [-4.66, 0.43, 34.3], [-2.44, 0.43, 32.99], [-1.02, 6.31, 32.98], [-11.1, 0.43, 32.96], [-3.12, 6.31, 31.66], [-4.68, 0.43, 31.62], [-1.0, 6.32, 30.35], [-2.92, 0.41, 30.03], [-10.54, 0.41, 29.82], [-1.08, 0.41, 28.58], [-2.59, 6.3, 28.35], [-0.29, 6.33, 27.44], [-10.37, 4.41, 27.53], [-3.08, 0.43, 26.86], [-7.07, 2.39, 43.11], [-8.68, 0.43, 43.06], [-4.94, 2.39, 41.83], [-6.78, 0.43, 41.73], [-8.83, 2.39, 41.44], [-5.09, 0.43, 40.08], [-6.68, 2.39, 40.08], [-10.17, 0.44, 38.78], [-8.76, 2.39, 38.74], [-7.35, 0.43, 38.75], [-5.12, 0.44, 37.45], [-6.7, 2.39, 37.38], [-8.71, 2.4, 36.1], [-4.89, 2.39, 35.87], [-6.82, 0.42, 35.65], [-8.83, 0.44, 34.37], [-10.41, 2.39, 34.3], [-8.19, 2.39, 32.99], [-6.77, 0.44, 32.98], [-5.35, 2.39, 32.96], [-8.87, 0.43, 31.64], [-10.42, 2.38, 31.62], [-6.73, 0.42, 30.35], [-8.65, 2.4, 30.06], [-4.85, 2.36, 29.96], [-6.82, 2.36, 28.56], [-8.34, 0.46, 28.45], [-6.07, 0.41, 27.28], [-4.66, 6.33, 27.17], [-8.88, 2.45, 27.02], [-1.32, 4.35, 43.11], [-2.93, 2.39, 43.06], [-10.69, 4.35, 41.83], [-1.03, 2.39, 41.73], [-3.08, 4.35, 41.44], [-10.84, 2.39, 40.08], [-0.93, 4.35, 40.08], [-4.42, 2.39, 38.78], [-3.01, 4.35, 38.74], [-1.6, 2.39, 38.75], [-10.87, 2.4, 37.45], [-0.95, 4.34, 37.38], [-2.96, 4.36, 36.1], [-10.64, 4.35, 35.87], [-1.07, 2.38, 35.65], [-3.08, 2.4, 34.37], [-4.66, 4.35, 34.3], [-2.44, 4.35, 32.99], [-1.02, 2.39, 32.98], [-11.1, 4.35, 32.96], [-3.12, 2.39, 31.65], [-4.66, 4.36, 31.64], [-0.99, 2.37, 30.43], [-2.95, 4.36, 30.01], [-10.6, 4.36, 29.96], [-1.09, 4.37, 28.58], [-2.55, 2.36, 28.53], [-0.09, 2.39, 27.77], [-10.43, 0.44, 27.2], [-3.04, 4.23, 26.92]], "relaxed_positions_A": [[-5.76, 6.18, 7.29], [-2.88, 5.49, 7.85], [-5.78, 1.03, 8.09], [-5.76, 7.28, 8.58], [-4.29, 3.85, 9.39], [-1.46, 3.85, 9.39], [-2.87, 1.53, 9.62], [-1.45, 7.01, 9.55], [-4.3, 7.02, 9.52], [-5.75, 3.64, 10.26], [-11.5, 2.11, 11.02], [-2.87, 5.39, 11.37], [-5.75, 4.82, 11.51], [-2.88, 0.28, 11.94], [-5.75, 7.56, 12.1], [-2.87, 3.01, 12.44], [-2.88, 1.48, 13.16], [-1.48, 5.93, 13.86], [-4.27, 5.93, 13.86], [-5.75, 3.61, 14.0], [-4.27, 1.3, 14.14], [-1.48, 1.3, 14.14], [-2.88, 5.74, 14.84], [-2.88, 4.2, 15.56], [0.0, 7.49, 15.85], [-2.88, 6.95, 16.05], [-5.75, 2.38, 16.46], [-2.88, 1.84, 16.66], [-5.75, 5.14, 16.95], [-5.75, 3.59, 17.68], [-4.35, 0.2, 18.37], [-1.4, 0.2, 18.37], [-2.88, 5.72, 18.51], [-1.4, 3.41, 18.65], [-4.35, 3.41, 18.65], [-5.75, 0.02, 19.35], [-0.03, 6.3, 20.03], [-2.87, 1.76, 20.44], [-5.7, 1.21, 20.59], [-2.89, 4.52, 21.0], [-5.73, 3.95, 21.17], [-2.92, 7.28, 21.65], [-2.89, 5.69, 22.27], [-1.52, 2.3, 23.02], [-4.29, 2.28, 23.29], [-5.75, 7.75, 22.97], [-4.34, 5.44, 23.15], [-1.42, 5.49, 23.12], [-2.81, 2.25, 24.15], [-2.63, 0.81, 25.1], [-11.34, 3.97, 24.64], [-2.64, 3.62, 25.23], [-0.01, 6.18, 7.29], [-8.63, 5.49, 7.85], [-0.03, 1.03, 8.09], [-0.01, 7.28, 8.58], [-10.04, 3.85, 9.39], [-7.21, 3.85, 9.39], [-8.62, 1.53, 9.62], [-7.2, 7.01, 9.55], [-10.05, 7.02, 9.52], [-11.5, 3.64, 10.26], [-5.75, 2.11, 11.02], [-8.62, 5.39, 11.37], [0.0, 4.82, 11.51], [-8.63, 0.28, 11.94], [-11.5, 7.56, 12.1], [-8.62, 3.01, 12.44], [-8.63, 1.48, 13.16], [-7.23, 5.93, 13.86], [-10.03, 5.93, 13.86], [0.0, 3.61, 14.0], [-10.03, 1.3, 14.14], [-7.23, 1.3, 14.14], [-8.63, 5.74, 14.84], [-8.63, 4.2, 15.56], [-5.75, 7.49, 15.85], [-8.63, 6.95, 16.05], [0.0, 2.38, 16.46], [-8.63, 1.84, 16.66], [-11.5, 5.14, 16.95], [0.0, 3.59, 17.68], [-10.1, 0.2, 18.37], [-7.15, 0.2, 18.37], [-8.63, 5.72, 18.51], [-7.15, 3.41, 18.65], [-10.1, 3.41, 18.65], [0.0, 0.02, 19.35], [-5.72, 6.31, 20.04], [-8.63, 1.76, 20.34], [-0.03, 1.2, 20.6], [-8.64, 4.44, 20.94], [-0.02, 3.96, 21.13], [-8.59, 7.14, 21.22], [-8.63, 5.7, 22.1], [-7.21, 2.29, 22.84], [-10.02, 2.23, 22.93], [-0.04, 7.78, 23.03], [-10.09, 5.53, 22.98], [-7.18, 5.48, 23.0], [-8.57, 1.84, 23.79], [-8.48, 0.22, 24.05], [-5.99, 3.98, 24.78], [-8.48, 2.77, 25.28], [-7.06, 6.31, 43.16], [-8.67, 4.35, 43.11], [-4.93, 6.31, 41.87], [-6.77, 4.35, 41.77], [-8.82, 6.31, 41.48], [-5.08, 4.35, 40.13], [-6.66, 6.31, 40.12], [-10.16, 4.35, 38.83], [-8.75, 6.31, 38.79], [-7.34, 4.35, 38.79], [-5.1, 4.35, 37.49], [-6.68, 6.3, 37.42], [-8.7, 6.32, 36.15], [-4.88, 6.31, 35.92], [-6.81, 4.34, 35.69], [-8.82, 4.36, 34.41], [-10.4, 6.3, 34.34], [-8.18, 6.31, 33.04], [-6.76, 4.35, 33.02], [-5.34, 6.31, 33.01], [-8.88, 4.35, 31.72], [-10.46, 6.32, 31.62], [-6.76, 4.37, 30.49], [-8.65, 6.31, 30.08], [-4.79, 6.35, 29.85], [-6.8, 6.35, 28.55], [-8.25, 4.35, 28.51], [-5.58, 4.35, 28.09], [-4.66, 2.28, 27.43], [-9.0, 6.32, 27.22], [-1.31, 0.43, 43.16], [-2.92, 6.31, 43.11], [-10.68, 0.43, 41.87], [-1.02, 6.31, 41.77], [-3.07, 0.43, 41.48], [-10.83, 6.31, 40.13], [-0.91, 0.43, 40.12], [-4.41, 6.31, 38.83], [-3.0, 0.43, 38.79], [-1.59, 6.31, 38.79], [-10.86, 6.31, 37.49], [-0.93, 0.43, 37.42], [-2.95, 0.44, 36.15], [-10.63, 0.43, 35.92], [-1.06, 6.3, 35.69], [-3.07, 6.32, 34.41], [-4.65, 0.43, 34.34], [-2.43, 0.43, 33.04], [-1.01, 6.31, 33.02], [-11.09, 0.43, 33.01], [-3.1, 6.3, 31.69], [-4.69, 0.42, 31.63], [-1.0, 6.32, 30.32], [-2.91, 0.42, 30.05], [-10.55, 0.41, 29.84], [-1.07, 0.4, 28.59], [-2.61, 6.31, 28.33], [-0.32, 6.33, 27.37], [-10.39, 4.39, 27.52], [-3.11, 0.45, 26.84], [-7.06, 2.39, 43.16], [-8.67, 0.43, 43.11], [-4.93, 2.39, 41.87], [-6.77, 0.43, 41.77], [-8.82, 2.39, 41.48], [-5.08, 0.43, 40.13], [-6.66, 2.39, 40.12], [-10.16, 0.43, 38.83], [-8.75, 2.39, 38.79], [-7.34, 0.43, 38.79], [-5.1, 0.44, 37.49], [-6.68, 2.39, 37.42], [-8.7, 2.4, 36.15], [-4.88, 2.39, 35.92], [-6.81, 0.42, 35.69], [-8.82, 0.44, 34.41], [-10.4, 2.39, 34.34], [-8.18, 2.39, 33.04], [-6.76, 0.43, 33.02], [-5.34, 2.39, 33.01], [-8.86, 0.43, 31.68], [-10.44, 2.38, 31.63], [-6.72, 0.42, 30.32], [-8.66, 2.4, 30.06], [-4.83, 2.36, 29.95], [-6.82, 2.35, 28.56], [-8.37, 0.46, 28.43], [-6.09, 0.4, 27.25], [-4.66, 6.32, 27.17], [-8.91, 2.44, 27.02], [-1.31, 4.35, 43.16], [-2.92, 2.39, 43.11], [-10.68, 4.35, 41.87], [-1.02, 2.39, 41.77], [-3.07, 4.35, 41.48], [-10.83, 2.39, 40.13], [-0.91, 4.35, 40.12], [-4.41, 2.39, 38.83], [-3.0, 4.35, 38.79], [-1.59, 2.39, 38.79], [-10.86, 2.4, 37.49], [-0.93, 4.34, 37.42], [-2.95, 4.36, 36.15], [-10.63, 4.35, 35.92], [-1.06, 2.38, 35.69], [-3.07, 2.4, 34.41], [-4.65, 4.35, 34.34], [-2.43, 4.35, 33.04], [-1.01, 2.39, 33.02], [-11.09, 4.35, 33.01], [-3.11, 2.4, 31.7], [-4.67, 4.36, 31.65], [-0.99, 2.37, 30.41], [-2.95, 4.36, 30.01], [-10.59, 4.37, 29.97], [-1.09, 4.37, 28.56], [-2.56, 2.35, 28.48], [-0.12, 2.37, 27.73], [-10.44, 0.43, 27.2], [-3.07, 4.24, 26.91]], "largest_force_eV_per_A": 0.066}, "run_times": ["structure search with the learned potential PET-MAD and D3 (224 atoms): 733 s on 16 vCPUs (AMD EPYC).", "r²SCAN+rVV10 potentials and edges of a bulk crystal in our DFT code (13 atoms): 6 s on 16 vCPUs (AMD EPYC).", "HSE06 band edges of a bulk crystal in our DFT code (13 atoms): 21 s on 16 vCPUs (AMD EPYC).", "r²SCAN+rVV10 relaxation of a slab in our DFT code, 7 runs (104 to 224 atoms): 156 to 1,742 s each on 16 vCPUs (Intel Xeon).", "r²SCAN+rVV10 single point of a slab in our DFT code, 3 runs (224 atoms): 647 to 726 s each on 60 vCPUs (Intel Xeon).", "r²SCAN+rVV10 single point of a slab in our DFT code, 4 runs (104 to 120 atoms): 185 to 331 s each on 16 vCPUs (Intel Xeon)."]}